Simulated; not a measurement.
{"material": "Pnnm Ti₂Se(100) on Pca2₁ HfO₂(100)", "family": "metals on semiconductors and insulators", "design": {"substrate": "HfO2 Pca2_1", "film": "Ti2Se", "fit": 1}, "method": "One abrupt interface between two stoichiometric slabs in vacuum, at 0 K, with the film strained to the substrate. Indices are on the axes of each space group's standard setting. Each crystal was relaxed beforehand in r²SCAN+rVV10 in VASP. The learned potential PET-MAD ranked its faces and endings, and with D3 chose the arrangement, and but for magnetic metals and some other magnets set the film's thinning and inner displacements and each slab's far face, which DFT holds as they are. r²SCAN+rVV10 in our DFT code (PAW, 480 eV, dipole correction) relaxed up to 6 Å on each side of the interface, and the same atoms of each slab alone, for up to three pairs of endings. The values are those of the pair with the highest work of separation less the cost of its two cuts, which is the potential's less what the bare slabs gain in DFT. Band edges are those of the unstrained bulk crystals in HSE06, plus any spin–orbit shift from r²SCAN in VASP, lined up by the atoms' potentials in each slab's middle, and followed to the interface along any field there.", "check_against_measurements": {"summary": "The barriers were compared with published measurements on 249 pairs, whatever face was measured and with a pair's two barriers related by its measured gap, and were 0.45 eV off for electrons and 0.53 for holes (root mean square), with the largest misses on wide gaps. Their differences between two substrates under one metal beat predicting none, though for electrons only narrowly without the gaps of over 5 eV, but those between two metals on one substrate didn't: they were 0.44 eV off against 0.38, though 70% of those measured at 0.2 eV or more had the right sign. The works were compared with those of 62 pairs, mostly from liquid drops on ceramics or glass and then raised by 28% (the median by which the solid metals' calculated surface energies exceed their liquids' measured surface tensions), and were 0.76 J/m² too high on average, most of all on nitrides, SiC and diamond, and their differences were worse than predicting none (1.04 against 0.54 J/m²). The dipole is unchecked. Where two metals' barriers were calculated to differ by 0.65 eV or more, the measured difference was typically a third of that, so a ranking of metals is the calculation's, and may not hold in real contacts. The 25 electron barriers that were calculated at 0.6 eV or less, with 1.5 eV or more for holes, were 0.5 eV too low on average. About a fifth of the library was added after this comparison: most of its magnets, ordered alloys and semimetals, every crystal of over 24 atoms, and those with Pr, Nd or a noble gas. Eleven electron barriers with those metals, seven of them Cr's, were then 0.77 eV off, or 0.43 without Cr on BN, which was 2.2 eV too low. Three more were stopped unfinished.", "properties": {"electron barrier": {"bar": "missed, with an error in a change of substrate of 0.63 eV, against a bar of 0.40 and 1.31 for predicting no change", "least_change_taken_as_resolved": "0.65 eV"}, "hole barrier": {"bar": "missed, with an error in a change of substrate of 0.80 eV, against a bar of 0.40 and 1.71 for predicting no change", "least_change_taken_as_resolved": "0.8 eV"}}, "failed": {"a barrier's change between two metals on one substrate": "an error of 0.44 eV, against a bar of 0.40 and 0.38 for predicting no change", "work of separation": "an error in a change of 1.04 J/m², against a bar of 0.45 and 0.54 for predicting no change"}}, "known_limit": "Against measurements of liquid metals on crystals with a gap, this method's works of separation did worse than predicting no change. They are those of ideal, clean faces, and can be many times the measured ones, above all on diamond, SiC and nitrides.", "warnings": ["Only those faces of Ti₂Se that have small cells were tried, so it may have one of lower energy.", "Nothing tests how far the two crystals would react in time, or whether this interface could be grown. Other faces, endings or oxygen contents can give very different values."], "caution": "Some of these results are doubtful; see the notes after them.", "substrate": {"formula": "HfO2", "space_group": "Pca2_1", "lattice_lengths_A": [5.223, 5.015, 5.037], "face": "(100)", "cells_in_the_ending": 1, "outer_planes_before_relaxing": "O, O at 0.5 Å, Hf at 1.1 Å, Hf at 1.4 Å (the cut goes through a plane of O₂, and leaves it partly filled, with O)", "on_the_relaxed_bare_face": "each element's outermost atom lies at a depth of 0.0 Å for O and 0.9 Å for Hf", "hse06_gap_eV": 6.04, "r2scan_rvv10_gap_without_spin_orbit_coupling_eV": 4.95, "spin_orbit_coupling_included": true, "bare_ionisation_energy_eV": 8.8, "bare_electron_affinity_eV": 2.76}, "film": {"formula": "Ti2Se", "space_group": "Pnnm", "lattice_lengths_A": [11.706, 14.487, 3.431], "face": "(100)", "cells_in_the_ending": 1, "outer_planes_before_relaxing": "TiSe, Ti at 0.5 Å, Ti₂ at 1.0 Å, TiSe at 1.3 Å", "on_the_relaxed_bare_face": "each element's outermost atom lies at a depth of 0.0 Å for Se and 0.4 Å for Ti", "note": "The lattice lengths are the unstrained crystal's, and the bare levels the strained film's.", "bare_work_function_eV": 3.83}, "fit": "2 cells of Ti₂Se(100) on 4 of HfO₂(100), with [001] along [011], in 101.0 Å² and 240 atoms; the film is strained by +3.6% and −1.9% in the plane and −0.5% along its normal", "values": {"electron_barrier_eV": 1.31, "hole_barrier_eV": 4.73, "work_of_separation_J_per_m2": 2.17, "shortest_distance_across_A": 2.02, "interface_dipole_eV": -0.24}, "standard_errors": {}, "definitions": {"electron_barrier_eV": "The substrate's conduction edge less the Fermi level.", "hole_barrier_eV": "The Fermi level less the substrate's valence edge.", "work_of_separation_J_per_m2": "The energy to part the interface into two relaxed slabs, with the film still strained.", "shortest_distance_across_A": "The shortest distance between an atom of the substrate and one of the film.", "interface_dipole_eV": "How far joining raises the film's levels against the substrate's, from where a common vacuum level puts them."}, "search": ["the learned potential PET-MAD, with D3's dispersion, relaxed 48 placings of 3 pairs of endings, and has a work of separation of 2.35 J/m² for this one", "HfO₂ ends, before relaxing and in one cell of its face, in O, O at 0.5 Å, Hf at 1.1 Å, Hf at 1.4 Å (the cut goes through a plane of O₂, and leaves it partly filled, with O)", "Ti₂Se ends, before relaxing and in one cell of its face, in TiSe, Ti at 0.5 Å, Ti₂ at 1.0 Å, TiSe at 1.3 Å"], "other_endings": ["in the same DFT with Ti₂Se ending in Se, TiSe at 0.8 Å, Ti at 1.3 Å, Ti₂ at 1.8 Å (the cut goes through a plane of Se₂, and leaves it partly filled, with Se), which ranks 0.69 J/m² behind: electron barrier 1.34 eV, hole barrier 4.70 eV, dipole +0.00 eV and work of separation 1.45 J/m², with a bare work function of 4.10 eV for Ti₂Se and Ti–O nearest across (its joined cell's furthest atom, of O, moved 0.85 Å)", "in the same DFT with Ti₂Se ending in Se₂, TiSe at 0.8 Å, Ti at 1.3 Å, Ti₂ at 1.8 Å, which ranks 1.27 J/m² behind: electron barrier 1.70 eV, hole barrier 4.34 eV, dipole −0.25 eV and work of separation 0.88 J/m², with a bare work function of 4.22 eV for Ti₂Se and Ti–O nearest across (its joined cell's furthest atom, of O, moved 1.06 Å)"], "bonding": "shortest distance across 2.02 Å (Ti–O, the film's atom first); contacts within 1.17 times their covalent radii and 0.7 Å of both atoms' shortest: Ti–O 14.8 per nm² at 2.02–2.50 Å, Se–Hf 4.9 per nm² at 2.62–3.31 Å, Ti–Hf 1.0 per nm² at 2.98 Å", "structure": {"cell_A": [[5.015, 5.037, 0.0], [-10.029, 10.074, 0.0], [0.0, 0.0, 43.2]], "symbols": "O O Hf Hf O O O O Hf Hf O O O O Hf Hf O O O O Hf Hf O O O O Hf Hf O O O O Hf Hf O O O O Hf Hf O O O O Hf Hf O O O O Hf Hf O O O O Hf Hf O O O O Hf Hf O O O O Hf Hf O O O O Hf Hf O O O O Hf Hf O O O O Hf Hf O O O O Hf Hf O O O O Hf Hf O O O O Hf Hf O O O O Hf Hf O O O O Hf Hf O O O O Hf Hf O O O O Hf Hf O O O O Hf Hf O O O O Hf Hf O O O O Hf Hf O O O O Hf Hf O O O O Hf Hf O O O O Hf Hf O O Se Se Ti Se Ti Ti Ti Ti Se Ti Ti Se Ti Ti Ti Ti Se Ti Se Se Ti Se Ti Ti Ti Ti Se Ti Ti Se Ti Ti Ti Ti Se Ti Se Se Ti Se Ti Ti Ti Ti Se Ti Ti Se Ti Ti Ti Ti Se Ti Se Se Ti Se Ti Ti Ti Ti Se Ti Ti Se Ti Ti Ti Ti Se Ti", "substrate_atoms": 168, "positions_from_the_learned_potential_A": [[0.01, 8.85, 6.77], [-2.55, 6.16, 6.96], [-3.81, 7.57, 7.7], [-1.22, 4.99, 7.89], [-2.29, 8.47, 8.57], [-4.93, 6.32, 8.82], [-4.91, 8.83, 9.36], [-2.28, 5.88, 9.7], [-1.2, 7.55, 10.29], [-3.84, 5.01, 10.62], [-2.84, 8.31, 11.19], [-0.18, 6.3, 11.61], [-0.19, 8.81, 11.92], [-2.87, 5.73, 12.41], [-3.85, 7.56, 12.92], [-1.17, 5.04, 13.27], [-2.15, 8.25, 13.78], [-4.81, 6.3, 14.32], [-4.81, 8.82, 14.48], [-2.15, 5.73, 15.02], [-1.17, 7.56, 15.54], [-3.85, 5.04, 15.88], [-2.87, 8.25, 16.4], [-0.2, 6.3, 16.93], [-0.2, 8.82, 17.09], [-2.87, 5.73, 17.63], [-3.85, 7.56, 18.15], [-1.17, 5.04, 18.49], [-2.15, 8.25, 19.01], [-4.82, 6.3, 19.57], [-4.8, 8.82, 19.76], [-2.2, 5.76, 20.26], [-1.18, 7.53, 20.74], [-3.88, 5.06, 21.12], [-2.73, 8.43, 21.67], [-0.15, 6.32, 22.07], [-0.21, 8.89, 22.59], [-2.82, 6.05, 22.77], [-3.68, 7.73, 23.36], [-1.32, 5.09, 23.6], [-2.71, 8.6, 25.04], [-4.87, 6.82, 24.81], [-5.0, 8.85, 6.77], [-2.55, 11.2, 6.96], [-3.81, 12.61, 7.7], [-1.22, 10.03, 7.89], [-7.31, 8.47, 8.57], [-4.93, 11.36, 8.82], [-4.91, 13.87, 9.36], [-2.28, 10.92, 9.7], [-6.21, 7.55, 10.29], [-3.84, 10.05, 10.62], [-7.85, 8.31, 11.19], [-5.2, 6.3, 11.61], [-5.21, 8.81, 11.92], [-2.87, 10.77, 12.41], [-3.85, 12.6, 12.92], [-1.17, 10.08, 13.27], [-7.16, 8.25, 13.78], [-4.81, 11.34, 14.32], [-4.81, 13.85, 14.48], [-2.15, 10.77, 15.02], [-6.18, 7.56, 15.54], [-3.85, 10.08, 15.88], [-7.88, 8.25, 16.4], [-5.22, 6.3, 16.93], [-5.22, 8.82, 17.09], [-2.87, 10.77, 17.63], [-3.85, 12.6, 18.15], [-1.17, 10.08, 18.49], [-7.16, 8.25, 19.01], [-4.83, 11.33, 19.54], [-4.81, 13.84, 19.76], [-2.16, 10.86, 20.25], [-6.18, 7.58, 20.74], [-3.83, 10.12, 21.05], [-7.77, 8.37, 21.77], [-5.14, 6.39, 22.18], [-5.11, 8.83, 22.4], [-2.73, 10.79, 22.93], [-3.86, 12.49, 23.4], [-1.02, 10.36, 23.78], [-7.25, 8.34, 24.42], [-4.78, 10.91, 24.56], [-5.0, 13.89, 6.77], [-7.57, 11.2, 6.96], [1.2, 2.53, 7.7], [-6.24, 10.03, 7.89], [2.72, 3.43, 8.57], [0.08, 1.29, 8.82], [0.11, 3.79, 9.36], [-7.29, 10.92, 9.7], [-6.21, 12.59, 10.29], [-8.85, 10.05, 10.62], [2.18, 3.27, 11.19], [-5.2, 11.33, 11.61], [-5.21, 13.85, 11.92], [-7.88, 10.77, 12.41], [1.17, 2.52, 12.92], [-6.18, 10.08, 13.27], [2.87, 3.21, 13.78], [0.2, 1.26, 14.32], [0.2, 3.78, 14.48], [-7.16, 10.77, 15.02], [-6.18, 12.6, 15.54], [-8.86, 10.08, 15.88], [2.15, 3.21, 16.4], [-5.22, 11.34, 16.93], [-5.22, 13.85, 17.09], [-7.88, 10.77, 17.63], [1.17, 2.52, 18.15], [-6.18, 10.08, 18.49], [2.87, 3.21, 19.01], [0.18, 1.26, 19.57], [0.19, 3.77, 19.78], [-7.19, 10.79, 20.26], [-6.21, 12.58, 20.75], [-8.9, 10.09, 21.09], [2.18, 3.26, 21.76], [-5.15, 11.34, 22.09], [-5.2, 13.82, 22.37], [-7.84, 10.9, 22.81], [1.11, 2.45, 23.45], [-6.3, 9.97, 23.57], [2.72, 3.28, 24.49], [0.29, 0.89, 24.65], [0.01, 3.82, 6.77], [2.46, 6.16, 6.96], [1.2, 7.57, 7.7], [3.79, 4.99, 7.89], [-2.29, 3.43, 8.57], [0.08, 6.32, 8.82], [0.11, 8.83, 9.36], [2.74, 5.88, 9.7], [-1.2, 2.52, 10.29], [1.18, 5.01, 10.62], [-2.84, 3.27, 11.19], [-0.18, 1.26, 11.61], [-0.19, 3.77, 11.92], [2.15, 5.73, 12.41], [1.17, 7.56, 12.92], [3.85, 5.04, 13.27], [-2.15, 3.21, 13.78], [0.2, 6.3, 14.32], [0.2, 8.82, 14.48], [2.87, 5.73, 15.02], [-1.17, 2.52, 15.54], [1.17, 5.04, 15.88], [-2.87, 3.21, 16.4], [-0.2, 1.26, 16.93], [-0.2, 3.78, 17.09], [2.15, 5.73, 17.63], [1.17, 7.56, 18.15], [3.85, 5.04, 18.49], [-2.15, 3.21, 19.01], [0.19, 6.29, 19.54], [0.19, 8.82, 19.8], [2.84, 5.77, 20.27], [-1.2, 2.52, 20.77], [1.18, 5.02, 21.11], [-2.81, 3.34, 21.78], [-0.2, 1.26, 22.16], [-0.2, 3.78, 22.47], [2.16, 5.77, 22.9], [1.11, 7.49, 23.45], [3.82, 4.88, 23.74], [-2.95, 4.01, 24.41], [-0.52, 6.69, 24.54], [-4.63, 5.62, 36.43], [-5.76, 14.31, 36.09], [0.24, 8.29, 35.45], [-6.99, 8.0, 35.76], [-1.92, 10.46, 35.11], [2.65, 5.87, 34.72], [-4.22, 12.76, 34.47], [0.39, 0.58, 34.38], [-2.43, 3.41, 34.45], [-4.34, 5.34, 33.79], [-6.48, 7.48, 33.17], [-8.31, 9.32, 32.68], [-1.15, 2.13, 32.52], [1.0, 7.53, 32.49], [4.15, 4.36, 32.14], [-1.41, 9.94, 31.8], [-3.84, 4.83, 31.34], [-3.65, 12.19, 31.31], [2.51, 6.02, 30.75], [-6.21, 7.22, 30.46], [-2.41, 3.4, 29.85], [-5.08, 13.66, 29.93], [-0.16, 1.16, 29.55], [-4.64, 5.58, 28.85], [-7.72, 8.79, 28.79], [-2.39, 10.91, 28.63], [0.45, 8.06, 28.34], [2.33, 6.21, 28.21], [-5.55, 14.16, 27.56], [-3.77, 12.4, 26.99], [-1.19, 9.2, 26.55], [-2.95, 3.97, 26.42], [-6.34, 7.18, 26.23], [-0.44, 1.48, 26.49], [2.19, 6.42, 25.71], [-8.59, 9.6, 25.63], [-2.12, 8.14, 36.43], [-8.26, 11.79, 36.09], [-2.27, 5.77, 35.45], [-4.49, 10.51, 35.76], [-4.43, 7.94, 35.11], [0.15, 3.35, 34.72], [-6.72, 10.25, 34.47], [2.9, 3.1, 34.38], [0.08, 5.93, 34.45], [-1.83, 7.85, 33.79], [-3.97, 10.0, 33.17], [-5.81, 11.84, 32.68], [1.36, 4.65, 32.52], [-1.51, 5.01, 32.49], [1.64, 1.84, 32.14], [-3.92, 7.43, 31.8], [-1.33, 7.35, 31.34], [-6.15, 9.67, 31.31], [0.0, 3.49, 30.74], [-3.72, 9.72, 30.47], [0.1, 5.9, 29.86], [-7.6, 11.14, 29.94], [2.35, 3.68, 29.56], [-2.1, 8.08, 28.91], [-5.25, 11.3, 28.77], [-4.87, 8.36, 28.53], [-2.08, 5.54, 28.35], [-0.17, 3.7, 28.18], [-8.02, 11.63, 27.58], [-6.29, 9.83, 26.91], [-3.47, 6.94, 26.44], [-0.38, 6.34, 26.55], [-3.76, 9.99, 26.17], [2.07, 4.0, 26.43], [-0.29, 3.83, 25.63], [-6.03, 12.24, 25.65]], "relaxed_positions_A": [[0.01, 8.85, 6.77], [-2.55, 6.16, 6.96], [-3.81, 7.57, 7.7], [-1.22, 4.99, 7.89], [-2.29, 8.47, 8.57], [-4.93, 6.32, 8.82], [-4.91, 8.83, 9.36], [-2.28, 5.88, 9.7], [-1.2, 7.55, 10.29], [-3.84, 5.01, 10.62], [-2.84, 8.31, 11.19], [-0.18, 6.3, 11.61], [-0.19, 8.81, 11.92], [-2.87, 5.73, 12.41], [-3.85, 7.56, 12.92], [-1.17, 5.04, 13.27], [-2.15, 8.25, 13.78], [-4.81, 6.3, 14.32], [-4.81, 8.82, 14.48], [-2.15, 5.73, 15.02], [-1.17, 7.56, 15.54], [-3.85, 5.04, 15.88], [-2.87, 8.25, 16.4], [-0.2, 6.3, 16.93], [-0.2, 8.82, 17.09], [-2.87, 5.73, 17.63], [-3.85, 7.56, 18.15], [-1.17, 5.04, 18.49], [-2.15, 8.25, 19.01], [-4.81, 6.29, 19.53], [-4.8, 8.82, 19.75], [-2.18, 5.75, 20.23], [-1.16, 7.53, 20.76], [-3.86, 5.04, 21.13], [-2.74, 8.39, 21.65], [-0.14, 6.28, 22.02], [-0.21, 8.87, 22.53], [-2.81, 6.03, 22.75], [-3.69, 7.69, 23.38], [-1.33, 5.03, 23.58], [-2.73, 8.56, 25.02], [-4.9, 6.81, 24.77], [-5.0, 8.85, 6.77], [-2.55, 11.2, 6.96], [-3.81, 12.61, 7.7], [-1.22, 10.03, 7.89], [-7.31, 8.47, 8.57], [-4.93, 11.36, 8.82], [-4.91, 13.87, 9.36], [-2.28, 10.92, 9.7], [-6.21, 7.55, 10.29], [-3.84, 10.05, 10.62], [-7.85, 8.31, 11.19], [-5.2, 6.3, 11.61], [-5.21, 8.81, 11.92], [-2.87, 10.77, 12.41], [-3.85, 12.6, 12.92], [-1.17, 10.08, 13.27], [-7.16, 8.25, 13.78], [-4.81, 11.34, 14.32], [-4.81, 13.85, 14.48], [-2.15, 10.77, 15.02], [-6.18, 7.56, 15.54], [-3.85, 10.08, 15.88], [-7.88, 8.25, 16.4], [-5.22, 6.3, 16.93], [-5.22, 8.82, 17.09], [-2.87, 10.77, 17.63], [-3.85, 12.6, 18.15], [-1.17, 10.08, 18.49], [-7.16, 8.25, 19.01], [-4.81, 11.33, 19.51], [-4.82, 13.84, 19.73], [-2.14, 10.83, 20.23], [-6.17, 7.57, 20.77], [-3.8, 10.1, 21.09], [-7.78, 8.32, 21.72], [-5.14, 6.36, 22.15], [-5.11, 8.82, 22.42], [-2.73, 10.75, 22.91], [-3.85, 12.46, 23.42], [-1.0, 10.32, 23.81], [-7.31, 8.38, 24.38], [-4.79, 10.93, 24.56], [-5.0, 13.89, 6.77], [-7.57, 11.2, 6.96], [1.2, 2.53, 7.7], [-6.24, 10.03, 7.89], [2.72, 3.43, 8.57], [0.08, 1.29, 8.82], [0.11, 3.79, 9.36], [-7.29, 10.92, 9.7], [-6.21, 12.59, 10.29], [-8.85, 10.05, 10.62], [2.18, 3.27, 11.19], [-5.2, 11.33, 11.61], [-5.21, 13.85, 11.92], [-7.88, 10.77, 12.41], [1.17, 2.52, 12.92], [-6.18, 10.08, 13.27], [2.87, 3.21, 13.78], [0.2, 1.26, 14.32], [0.2, 3.78, 14.48], [-7.16, 10.77, 15.02], [-6.18, 12.6, 15.54], [-8.86, 10.08, 15.88], [2.15, 3.21, 16.4], [-5.22, 11.34, 16.93], [-5.22, 13.85, 17.09], [-7.88, 10.77, 17.63], [1.17, 2.52, 18.15], [-6.18, 10.08, 18.49], [2.87, 3.21, 19.01], [0.2, 1.25, 19.52], [0.19, 3.77, 19.76], [-7.18, 10.78, 20.22], [-6.2, 12.57, 20.77], [-8.89, 10.07, 21.09], [2.2, 3.24, 21.72], [-5.15, 11.33, 22.06], [-5.18, 13.81, 22.38], [-7.82, 10.88, 22.75], [1.13, 2.4, 23.47], [-6.31, 9.98, 23.6], [2.74, 3.23, 24.43], [0.32, 0.83, 24.59], [0.01, 3.82, 6.77], [2.46, 6.16, 6.96], [1.2, 7.57, 7.7], [3.79, 4.99, 7.89], [-2.29, 3.43, 8.57], [0.08, 6.32, 8.82], [0.11, 8.83, 9.36], [2.74, 5.88, 9.7], [-1.2, 2.52, 10.29], [1.18, 5.01, 10.62], [-2.84, 3.27, 11.19], [-0.18, 1.26, 11.61], [-0.19, 3.77, 11.92], [2.15, 5.73, 12.41], [1.17, 7.56, 12.92], [3.85, 5.04, 13.27], [-2.15, 3.21, 13.78], [0.2, 6.3, 14.32], [0.2, 8.82, 14.48], [2.87, 5.73, 15.02], [-1.17, 2.52, 15.54], [1.17, 5.04, 15.88], [-2.87, 3.21, 16.4], [-0.2, 1.26, 16.93], [-0.2, 3.78, 17.09], [2.15, 5.73, 17.63], [1.17, 7.56, 18.15], [3.85, 5.04, 18.49], [-2.15, 3.21, 19.01], [0.2, 6.29, 19.49], [0.19, 8.82, 19.77], [2.86, 5.75, 20.24], [-1.18, 2.52, 20.8], [1.21, 5.01, 21.13], [-2.81, 3.32, 21.72], [-0.19, 1.25, 22.11], [-0.18, 3.75, 22.44], [2.17, 5.76, 22.88], [1.06, 7.47, 23.48], [3.81, 4.84, 23.77], [-2.85, 3.9, 24.31], [-0.51, 6.6, 24.47], [-4.59, 5.58, 36.49], [-5.72, 14.27, 36.16], [0.28, 8.25, 35.52], [-6.96, 7.96, 35.82], [-1.88, 10.42, 35.17], [2.69, 5.83, 34.78], [-4.18, 12.73, 34.54], [0.43, 0.54, 34.44], [-2.39, 3.38, 34.51], [-4.3, 5.3, 33.85], [-6.45, 7.44, 33.24], [-8.28, 9.29, 32.74], [-1.11, 2.09, 32.59], [1.03, 7.49, 32.56], [4.18, 4.32, 32.21], [-1.37, 9.91, 31.86], [-3.8, 4.79, 31.4], [-3.61, 12.15, 31.38], [2.51, 6.0, 30.79], [-6.18, 7.19, 30.51], [-2.41, 3.37, 29.85], [-5.05, 13.62, 29.98], [-0.12, 1.11, 29.62], [-4.6, 5.57, 28.87], [-7.68, 8.76, 28.8], [-2.35, 10.85, 28.66], [0.48, 8.03, 28.32], [2.35, 6.17, 28.22], [-5.53, 14.13, 27.59], [-3.73, 12.35, 27.0], [-1.16, 9.17, 26.56], [-3.0, 3.95, 26.32], [-6.29, 7.14, 26.29], [-0.42, 1.44, 26.48], [2.21, 6.35, 25.68], [-8.59, 9.64, 25.71], [-2.08, 8.1, 36.49], [-8.23, 11.76, 36.16], [-2.23, 5.73, 35.52], [-4.45, 10.48, 35.82], [-4.39, 7.9, 35.17], [0.18, 3.31, 34.78], [-6.69, 10.21, 34.54], [2.94, 3.06, 34.44], [0.12, 5.9, 34.51], [-1.8, 7.82, 33.85], [-3.94, 9.96, 33.24], [-5.77, 11.8, 32.74], [1.39, 4.61, 32.59], [-1.47, 4.97, 32.56], [1.67, 1.81, 32.21], [-3.88, 7.39, 31.86], [-1.3, 7.31, 31.4], [-6.12, 9.63, 31.38], [0.01, 3.48, 30.78], [-3.68, 9.7, 30.53], [0.11, 5.9, 29.87], [-7.56, 11.1, 29.99], [2.39, 3.62, 29.63], [-2.07, 8.05, 28.96], [-5.23, 11.25, 28.77], [-4.8, 8.35, 28.59], [-2.04, 5.49, 28.32], [-0.14, 3.65, 28.2], [-8.03, 11.6, 27.62], [-6.24, 9.76, 26.91], [-3.43, 6.9, 26.47], [-0.38, 6.32, 26.49], [-3.76, 9.95, 26.19], [2.08, 3.96, 26.45], [-0.23, 3.77, 25.59], [-6.08, 12.21, 25.71]], "largest_force_eV_per_A": 0.058}, "notes_on_the_results": {"warnings": ["HfO₂'s bare levels, and so the dipole, are those of its partly filled plane, and may be far from a real surface's. So may the line-up, where the crystals hardly bond.", "The crystals have begun to react or mix, and the values include that. These atoms have lost at least half of their shortest bonds to their own crystal, and are bonded to the other: 1 O of HfO₂ (from Hf to Ti)."]}, "run_times": ["structure search with the learned potential PET-MAD and D3 (240 atoms): 1,859 s on 16 vCPUs (AMD EPYC).", "r²SCAN+rVV10 potentials and edges of a bulk crystal in our DFT code (12 atoms): 10 s on 16 vCPUs (Intel Xeon).", "HSE06 band edges of a bulk crystal in our DFT code (12 atoms): 11 s on 16 vCPUs (AMD EPYC).", "r²SCAN+rVV10 relaxation of a slab in our DFT code, 7 runs (72 to 240 atoms): 171 to 2,957 s each on 16 vCPUs (Intel Xeon).", "r²SCAN+rVV10 single point of a slab in our DFT code, 3 runs (240 atoms): 330 to 571 s each on 60 vCPUs (AMD EPYC, Intel Xeon).", "r²SCAN+rVV10 single point of a slab in our DFT code, 4 runs (72 to 168 atoms): 75 to 268 s each on 16 vCPUs (AMD EPYC, Intel Xeon)."]}